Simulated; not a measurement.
{"formula": "MgPd6Pt", "space_group": "Fm-3m", "property": "plasma frequency and Fermi velocity", "method": {"name": "r²SCAN", "program": "The DFT code and BoltzTraP2 26.3.1", "known_error": "In our tests on 28 metals, its plasma frequencies missed the measured ones by 13% in the median and were mostly too high, most of all in the magnets Fe and FeSn, at 1.7 and 2.6 times the measured."}, "notes": ["BoltzTraP2 interpolated the bands from 2600 irreducible k-points. The sums over the Fermi surface are at 300 K, without spin–orbit coupling. The plasma frequency is Drude's, unscreened. All electrons are taken to have one mean free path λ, which isn't calculated. Correlations that make electrons heavier are left out."], "structure": {"cell": {"a": 7.825}, "sites": [["Mg", "4a", 0, 0, 0], ["Pd", "24d", 0, 0.25, 0.25], ["Pt", "4b", 0.5, 0.5, 0.5]], "relaxed_in": "r²SCAN", "starting_structure": "a guess, made by putting other elements into another crystal's structure, and relaxing or resizing it with learned potentials"}, "values": {"plasma_frequency_eV": 5.69, "rms_fermi_velocity_1e5_m_per_s": 3.84, "resistivity_times_mean_free_path_1e-16_ohm_m2": 6.9}, "ground_state": {"method": "r²SCAN", "program": "dft", "energy_above_hull_meV_per_atom": 0, "magnetic_order": "none"}, "notes_on_the_results": {"notes": ["On their own k-mesh, these sums have 1.26 states per eV and atom at the Fermi level."]}, "run_times": {"this_property": ["r²SCAN single point with band energies, 3 runs (8 atoms, 7×7×7 k-mesh): from 8 s (bands at 35 k-points) to 18 s (bands at 165 k-points) on 4 vCPUs (AMD EPYC), summing to 36 s.", "r²SCAN single point with band energies, 10 runs (8 atoms, 7×7×7 k-mesh): from 7 s (bands at 413 k-points) to 17 s (bands at 866 k-points) on 16 vCPUs (AMD EPYC), summing to 2.0 min.", "BoltzTraP2, band interpolation and Boltzmann transport, 6 runs (8 atoms, 15 bands): from 21 s (35 irreducible k-points) to 2.8 min (2,600 irreducible k-points) on 4 vCPUs (AMD EPYC), summing to 5.4 min.", "Together these used 56 vCPU-minutes."]}}